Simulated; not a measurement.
{"material": "P6₃/mmc SrCuAs(0001) on R-3c Al₂O₃(0001)", "family": "junctions of semiconductors and insulators", "design": {"substrate": "Al2O3", "film": "SrCuAs", "fit": 1}, "method": "One abrupt interface between two stoichiometric slabs in vacuum, at 0 K, with the film strained to the substrate. Indices are on the axes of each space group's standard setting. Each crystal was relaxed beforehand in r²SCAN+rVV10 in VASP. The learned potential PET-MAD ranked its faces and endings, and with D3 chose the arrangement, and but for magnetic metals and some other magnets set the film's thinning and inner displacements and each slab's far face, which DFT holds as they are. r²SCAN+rVV10 in our DFT code (PAW, 480 eV, dipole correction) relaxed up to 6 Å on each side of the interface, and the same atoms of each slab alone, for up to three pairs of endings. The values are those of the pair with the highest work of separation less the cost of its two cuts, which is the potential's less what the bare slabs gain in DFT. Band edges are those of the unstrained bulk crystals in HSE06, plus any spin–orbit shift from r²SCAN in VASP, lined up by the atoms' potentials in each slab's middle, and followed to the interface along any field there.", "check_against_measurements": {"summary": "The valence offsets were compared with published measurements on 103 pairs, whatever face was measured, and the conduction offsets on 40, many of them derived from measured gaps. They were 0.91 and 0.93 eV off (root mean square). Half of the valence offsets were within 0.38 eV, but 19 missed by over 1 eV, and the worst by 3.9 eV. Sorted afterwards, those with a face that is said to be made neutral by a partly filled plane, or with a warning of a field, did no better than predicting no change, and those with a gap of over 6 eV were about 1.2 eV off. The work and the dipole are unchecked. About a fifth of the library was added after this comparison: most of its magnets, ordered alloys and semimetals, every crystal of over 24 atoms, and those with Pr, Nd or a noble gas.", "properties": {"valence offset": {"bar": "missed, with a mean error in a change of 0.92 eV, against a bar of 0.35 and 1.76 for predicting no change", "least_change_taken_as_resolved": "0.95 eV"}, "conduction offset": {"bar": "missed, with a mean error in a change of 0.70 eV, against a bar of 0.35 and 1.42 for predicting no change", "least_change_taken_as_resolved": "0.95 eV"}}}, "known_limit": "Our DFT code often warns that a k-mesh, which is shifted off Γ, lacks the crystal's symmetry. For 107 bulk crystals with that warning, the HSE06 gaps were within 0.1 eV of VASP's. Its effect on the slabs is untested.", "warnings": ["Nothing tests how far the two crystals would react in time, or whether this interface could be grown. Other faces, endings or oxygen contents can give very different values."], "caution": "Some of these results are doubtful; see the notes after them.", "substrate": {"formula": "Al2O3", "space_group": "R-3c", "lattice_lengths_A": [4.749, 4.749, 12.952], "face": "(0001)", "cells_in_the_ending": 1, "outer_planes_before_relaxing": "Al, O₃ at 0.8 Å, Al at 1.7 Å, Al at 2.2 Å", "on_the_relaxed_bare_face": "each element's outermost atom lies at a depth of 0.0 Å for Al and 0.2 Å for O", "hse06_gap_eV": 8.2, "r2scan_rvv10_gap_without_spin_orbit_coupling_eV": 7.18, "spin_orbit_coupling_included": false, "bare_ionisation_energy_eV": 7.6, "bare_electron_affinity_eV": -0.59}, "film": {"formula": "SrCuAs", "space_group": "P6_3/mmc", "lattice_lengths_A": [4.242, 4.242, 8.512], "face": "(0001)", "cells_in_the_ending": 2, "outer_planes_before_relaxing": "Sr, Cu₂As₂ at 2.1 Å", "on_the_relaxed_bare_face": "each element's outermost atom lies at a depth of 0.0 Å for Sr, 1.8 Å for Cu and 1.8 Å for As", "note": "The lattice lengths are the unstrained crystal's, and the bare levels the strained film's.", "hse06_gap_eV": 0.52, "r2scan_rvv10_gap_without_spin_orbit_coupling_eV": 0.11, "spin_orbit_coupling_included": true, "bare_ionisation_energy_eV": 2.56, "bare_electron_affinity_eV": 2.04}, "fit": "4 cells of SrCuAs(0001) on 3 of Al₂O₃(0001), with [1-210] along [10-10], in 58.6 Å² and 192 atoms; the film is strained by −3.0% and −3.0% in the plane and +2.5% along its normal", "values": {"valence_offset_eV": 5.67, "conduction_offset_eV": -2.0, "work_of_separation_J_per_m2": 1.54, "shortest_distance_across_A": 2.42, "interface_dipole_eV": 0.64, "alignment": "straddling (type I), with the lower conduction edge in SrCuAs and the higher valence edge in SrCuAs"}, "standard_errors": {}, "definitions": {"valence_offset_eV": "The film's valence edge less the substrate's.", "conduction_offset_eV": "The film's conduction edge less the substrate's.", "work_of_separation_J_per_m2": "The energy to part the interface into two relaxed slabs, with the film still strained.", "shortest_distance_across_A": "The shortest distance between an atom of the substrate and one of the film.", "interface_dipole_eV": "How far joining raises the film's levels against the substrate's, from where a common vacuum level puts them."}, "search": ["the learned potential PET-MAD, with D3's dispersion, relaxed 32 placings, and has a work of separation of 1.61 J/m² for this one", "Al₂O₃ ends, before relaxing and in one cell of its face, in Al, O₃ at 0.8 Å, Al at 1.7 Å, Al at 2.2 Å", "SrCuAs(0001) is made neutral by a partly filled outer plane, and ends, before relaxing and in 2 cells of its face, in Sr, Cu₂As₂ at 2.1 Å"], "other_endings": [], "bonding": "shortest distance across 2.42 Å (Sr–O, the film's atom first); contacts within 1.17 times their covalent radii and 0.7 Å of both atoms' shortest: Sr–O 10.2 per nm² at 2.42–3.01 Å, As–Al 1.7 per nm² at 2.56 Å", "structure": {"cell_A": [[0.0, 8.226, 0.0], [-7.124, -4.113, 0.0], [0.0, 0.0, 56.0]], "symbols": "Al O O O Al Al O O O Al Al O O O Al Al O O O Al Al O O O Al Al O O O Al Al O O O Al Al O O O Al Al O O O Al Al O O O Al Al O O O Al Al O O O Al Al O O O Al Al O O O Al Al O O O Al Al O O O Al Al O O O Al Al O O O Al Al O O O Al Al O O O Al Al O O O Al Al O O O Al Al O O O Al Al O O O Al Sr Cu As Cu As Sr Sr Cu As Cu As Sr Sr Cu As Cu As Sr Sr Cu As Cu As Sr Sr Cu As Cu As Sr Sr Cu As Cu As Sr Sr Cu As Cu As Sr Sr Cu As Cu As Sr Sr Cu As Cu As Sr Sr Cu As Cu As Sr Sr Cu As Cu As Sr Sr Cu As Cu As Sr", "substrate_atoms": 120, "positions_from_the_learned_potential_A": [[-4.75, 2.74, 6.62], [-3.95, 1.27, 6.82], [-3.87, 4.17, 6.82], [-1.68, 2.78, 6.82], [-2.37, 1.37, 7.7], [-7.12, 4.11, 7.96], [-3.11, 0.09, 8.96], [-0.9, 1.37, 8.96], [-3.11, 2.65, 8.96], [-4.75, 2.74, 9.84], [-2.37, 1.37, 10.29], [-4.02, 4.0, 11.14], [-6.2, 2.74, 11.14], [-4.02, 1.48, 11.14], [-2.37, 4.11, 11.98], [-4.75, 2.74, 12.46], [-3.1, 2.85, 13.3], [-5.67, 4.11, 13.3], [-0.73, 1.26, 13.3], [-2.37, 1.37, 14.14], [-4.75, 0.0, 14.62], [-1.65, 2.63, 15.46], [-3.83, 1.37, 15.46], [-1.65, 0.11, 15.46], [-4.75, 2.74, 16.3], [-2.37, 1.37, 16.78], [-5.48, 1.48, 17.62], [-3.29, 2.74, 17.62], [-5.48, 4.0, 17.62], [-2.34, 4.11, 18.47], [-4.75, 2.74, 18.77], [-4.03, 1.38, 19.86], [-3.94, 4.03, 19.88], [-1.64, 2.84, 19.79], [-2.32, 1.37, 20.78], [-4.77, -0.04, 21.11], [-3.14, 0.02, 21.91], [-0.87, 1.34, 22.02], [-3.11, 2.69, 21.89], [-4.73, 2.77, 21.21], [-7.12, -1.37, 6.62], [-6.32, -2.84, 6.82], [-6.25, 0.06, 6.82], [-4.05, -1.33, 6.82], [-4.75, 5.48, 7.7], [-2.37, 4.11, 7.96], [-5.49, 4.2, 8.96], [-3.27, 5.48, 8.96], [-5.49, -1.46, 8.96], [-7.12, -1.37, 9.84], [-4.75, -2.74, 10.29], [-6.4, -0.11, 11.14], [-1.45, 2.74, 11.14], [-6.4, -2.63, 11.14], [-4.75, -0.0, 11.98], [-7.12, -1.37, 12.46], [-5.48, -1.26, 13.3], [-0.92, 4.11, 13.3], [-3.1, 5.37, 13.3], [-4.75, 5.48, 14.14], [-7.12, 4.11, 14.62], [-4.02, -1.48, 15.46], [-6.2, -2.74, 15.46], [-4.02, 4.22, 15.46], [-0.0, 2.74, 16.3], [-4.75, 5.48, 16.78], [-0.73, 1.48, 17.62], [-5.67, -1.37, 17.62], [-0.73, 4.0, 17.62], [-4.76, -0.03, 18.46], [-7.12, -1.36, 18.96], [-6.39, -2.84, 19.79], [-6.21, 0.02, 19.8], [-4.04, -1.26, 19.8], [-4.77, -2.69, 20.89], [-0.04, 0.04, 21.04], [-5.56, 4.17, 21.91], [-3.23, 5.45, 21.93], [-5.52, -1.4, 22.0], [-0.01, 2.75, 22.6], [-2.37, -1.37, 6.62], [-1.57, 5.38, 6.82], [-1.5, 0.06, 6.82], [-6.43, 2.78, 6.82], [-7.12, 1.37, 7.7], [-4.75, -0.0, 7.96], [-0.74, 4.2, 8.96], [-5.65, 1.37, 8.96], [-0.74, 6.76, 8.96], [-2.37, 6.85, 9.84], [-0.0, 5.48, 10.29], [-1.65, -0.11, 11.14], [-3.83, -1.37, 11.14], [-1.65, 5.6, 11.14], [-0.0, 8.23, 11.98], [-2.37, 6.85, 12.46], [-0.73, 6.97, 13.3], [-3.29, -0.0, 13.3], [-5.48, 1.26, 13.3], [-0.0, 5.48, 14.14], [-2.37, 4.11, 14.62], [-6.4, 2.63, 15.46], [-1.45, 5.48, 15.46], [-6.4, 0.11, 15.46], [-2.37, 6.85, 16.3], [-7.12, 1.37, 16.78], [-3.1, 5.6, 17.62], [-0.92, 6.85, 17.62], [-3.1, -0.11, 17.62], [-0.02, 0.03, 18.44], [-2.38, 6.84, 18.96], [-1.65, 5.36, 19.79], [-1.45, 0.01, 19.78], [-6.28, 2.79, 19.86], [-0.01, 5.44, 20.84], [-2.33, 4.13, 21.12], [-0.76, 4.18, 21.99], [-5.55, 1.38, 21.96], [-0.74, 6.82, 21.91], [-2.37, 6.78, 22.62], [-6.66, -1.08, 49.38], [-1.84, -0.96, 47.6], [-4.23, -0.98, 47.61], [-1.89, 3.07, 47.46], [-4.25, 3.1, 47.46], [-6.62, -0.99, 45.34], [-3.07, 1.04, 45.36], [-4.25, -1.0, 43.19], [-1.87, -1.0, 43.19], [-4.25, 3.11, 43.19], [-1.87, 3.11, 43.19], [-6.62, -1.0, 41.01], [-3.06, 1.05, 41.01], [-1.87, -1.0, 38.83], [-4.25, -1.0, 38.83], [-1.87, 3.11, 38.83], [-4.25, 3.11, 38.83], [-6.62, -1.0, 36.65], [-3.06, 1.05, 36.65], [-4.25, -1.0, 34.47], [-1.87, -1.0, 34.47], [-4.25, 3.11, 34.47], [-1.87, 3.11, 34.47], [-6.62, -1.0, 32.29], [-3.06, 1.05, 32.29], [-1.87, -1.0, 30.11], [-4.25, -1.0, 30.11], [-1.87, 3.11, 30.11], [-4.25, 3.11, 30.11], [-6.62, -1.01, 27.95], [-3.04, 1.03, 27.93], [-4.34, -1.04, 25.66], [-2.0, -1.12, 25.18], [-4.2, 3.19, 25.99], [-1.81, 3.11, 25.86], [-3.19, 1.37, 23.9], [-3.1, 5.09, 49.38], [-5.41, 1.09, 47.6], [-0.67, 5.19, 47.61], [-5.45, -3.1, 47.46], [-0.69, 1.04, 47.46], [-3.05, 5.18, 45.34], [-6.63, 3.1, 45.36], [-0.68, 5.17, 43.19], [-5.43, 1.05, 43.19], [-0.68, 1.05, 43.19], [-5.43, -3.06, 43.19], [-3.06, 5.17, 41.01], [-6.62, 3.11, 41.01], [-5.43, 1.05, 38.83], [-0.68, 5.17, 38.83], [-5.43, -3.06, 38.83], [-0.68, 1.05, 38.83], [-3.06, 5.17, 36.65], [-6.62, 3.11, 36.65], [-0.68, 5.17, 34.47], [-5.43, 1.05, 34.47], [-0.68, 1.05, 34.47], [-5.43, -3.06, 34.47], [-3.06, 5.17, 32.29], [-6.62, 3.11, 32.29], [-5.43, 1.05, 30.11], [-0.68, 5.17, 30.11], [-5.43, -3.06, 30.11], [-0.68, 1.05, 30.11], [-3.04, 5.21, 27.89], [-6.64, 3.11, 27.96], [-0.68, 5.12, 25.67], [-5.44, 1.05, 25.98], [-0.69, 1.04, 25.68], [-5.48, -3.06, 25.93], [-6.41, 3.05, 23.9]], "relaxed_positions_A": [[-4.75, 2.74, 6.62], [-3.95, 1.27, 6.82], [-3.87, 4.17, 6.82], [-1.68, 2.78, 6.82], [-2.37, 1.37, 7.7], [-7.12, 4.11, 7.96], [-3.11, 0.09, 8.96], [-0.9, 1.37, 8.96], [-3.11, 2.65, 8.96], [-4.75, 2.74, 9.84], [-2.37, 1.37, 10.29], [-4.02, 4.0, 11.14], [-6.2, 2.74, 11.14], [-4.02, 1.48, 11.14], [-2.37, 4.11, 11.98], [-4.75, 2.74, 12.46], [-3.1, 2.85, 13.3], [-5.67, 4.11, 13.3], [-0.73, 1.26, 13.3], [-2.37, 1.37, 14.14], [-4.75, 0.0, 14.62], [-1.65, 2.63, 15.46], [-3.83, 1.37, 15.46], [-1.65, 0.11, 15.46], [-4.75, 2.74, 16.3], [-2.37, 1.37, 16.78], [-5.48, 1.48, 17.62], [-3.29, 2.74, 17.62], [-5.48, 4.0, 17.62], [-2.34, 4.11, 18.49], [-4.75, 2.74, 18.78], [-4.03, 1.37, 19.85], [-3.94, 4.03, 19.87], [-1.65, 2.84, 19.78], [-2.33, 1.36, 20.8], [-4.77, -0.05, 21.14], [-3.13, 0.01, 21.9], [-0.87, 1.34, 22.01], [-3.11, 2.68, 21.89], [-4.73, 2.77, 21.22], [-7.12, -1.37, 6.62], [-6.32, -2.84, 6.82], [-6.25, 0.06, 6.82], [-4.05, -1.33, 6.82], [-4.75, 5.48, 7.7], [-2.37, 4.11, 7.96], [-5.49, 4.2, 8.96], [-3.27, 5.48, 8.96], [-5.49, -1.46, 8.96], [-7.12, -1.37, 9.84], [-4.75, -2.74, 10.29], [-6.4, -0.11, 11.14], [-1.45, 2.74, 11.14], [-6.4, -2.63, 11.14], [-4.75, 0.0, 11.98], [-7.12, -1.37, 12.46], [-5.48, -1.26, 13.3], [-0.92, 4.11, 13.3], [-3.1, 5.37, 13.3], [-4.75, 5.48, 14.14], [-7.12, 4.11, 14.62], [-4.02, -1.48, 15.46], [-6.2, -2.74, 15.46], [-4.02, 4.22, 15.46], [0.0, 2.74, 16.3], [-4.75, 5.48, 16.78], [-0.73, 1.48, 17.62], [-5.67, -1.37, 17.62], [-0.73, 4.0, 17.62], [-4.76, -0.03, 18.49], [-7.12, -1.37, 18.98], [-6.39, -2.85, 19.79], [-6.21, 0.02, 19.8], [-4.04, -1.26, 19.8], [-4.77, -2.69, 20.91], [-0.04, 0.04, 21.06], [-5.56, 4.17, 21.9], [-3.23, 5.45, 21.93], [-5.53, -1.4, 22.02], [-0.02, 2.74, 22.69], [-2.37, -1.37, 6.62], [-1.57, 5.38, 6.82], [-1.5, 0.06, 6.82], [-6.43, 2.78, 6.82], [-7.12, 1.37, 7.7], [-4.75, -0.0, 7.96], [-0.74, 4.2, 8.96], [-5.65, 1.37, 8.96], [-0.74, 6.76, 8.96], [-2.37, 6.85, 9.84], [-0.0, 5.48, 10.29], [-1.65, -0.11, 11.14], [-3.83, -1.37, 11.14], [-1.65, 5.6, 11.14], [0.0, 8.23, 11.98], [-2.37, 6.85, 12.46], [-0.73, 6.97, 13.3], [-3.29, 0.0, 13.3], [-5.48, 1.26, 13.3], [0.0, 5.48, 14.14], [-2.37, 4.11, 14.62], [-6.4, 2.63, 15.46], [-1.45, 5.48, 15.46], [-6.4, 0.11, 15.46], [-2.37, 6.85, 16.3], [-7.12, 1.37, 16.78], [-3.1, 5.6, 17.62], [-0.92, 6.85, 17.62], [-3.1, -0.11, 17.62], [-0.02, 0.03, 18.46], [-2.38, 6.84, 18.98], [-1.64, 5.35, 19.79], [-1.45, 0.01, 19.77], [-6.29, 2.8, 19.85], [-0.02, 5.44, 20.87], [-2.32, 4.13, 21.15], [-0.76, 4.17, 22.0], [-5.56, 1.39, 21.95], [-0.74, 6.82, 21.91], [-2.37, 6.78, 22.66], [-6.64, -1.07, 49.38], [-1.82, -0.95, 47.6], [-4.21, -0.97, 47.61], [-1.87, 3.08, 47.47], [-4.23, 3.11, 47.46], [-6.59, -0.98, 45.35], [-3.04, 1.06, 45.37], [-4.22, -0.99, 43.2], [-1.85, -0.99, 43.2], [-4.22, 3.12, 43.2], [-1.85, 3.12, 43.2], [-6.6, -0.99, 41.02], [-3.04, 1.07, 41.02], [-1.85, -0.99, 38.84], [-4.22, -0.99, 38.84], [-1.85, 3.12, 38.84], [-4.22, 3.12, 38.84], [-6.6, -0.99, 36.66], [-3.04, 1.07, 36.66], [-4.22, -0.99, 34.48], [-1.85, -0.99, 34.48], [-4.22, 3.12, 34.48], [-1.85, 3.12, 34.48], [-6.6, -0.99, 32.3], [-3.04, 1.07, 32.3], [-1.85, -0.99, 30.12], [-4.22, -0.99, 30.12], [-1.85, 3.12, 30.12], [-4.22, 3.12, 30.12], [-6.6, -0.99, 27.95], [-3.01, 1.05, 27.95], [-4.34, -1.01, 25.64], [-1.98, -1.09, 25.17], [-4.18, 3.2, 25.96], [-1.79, 3.15, 25.81], [-3.19, 1.37, 23.92], [-3.08, 5.1, 49.38], [-5.38, 1.11, 47.6], [-0.65, 5.2, 47.61], [-5.43, -3.09, 47.47], [-0.67, 1.06, 47.46], [-3.03, 5.19, 45.35], [-6.6, 3.11, 45.37], [-0.66, 5.18, 43.2], [-5.41, 1.07, 43.2], [-0.66, 1.07, 43.2], [-5.41, -3.05, 43.2], [-3.04, 5.18, 41.02], [-6.6, 3.12, 41.02], [-5.41, 1.07, 38.84], [-0.66, 5.18, 38.84], [-5.41, -3.05, 38.84], [-0.66, 1.07, 38.84], [-3.04, 5.18, 36.66], [-6.6, 3.12, 36.66], [-0.66, 5.18, 34.48], [-5.41, 1.07, 34.48], [-0.66, 1.07, 34.48], [-5.41, -3.05, 34.48], [-3.04, 5.18, 32.3], [-6.6, 3.12, 32.3], [-5.41, 1.07, 30.12], [-0.66, 5.18, 30.12], [-5.41, -3.05, 30.12], [-0.66, 1.07, 30.12], [-3.02, 5.22, 27.91], [-6.61, 3.13, 27.98], [-0.66, 5.16, 25.66], [-5.42, 1.07, 25.99], [-0.64, 1.1, 25.59], [-5.45, -3.04, 25.96], [-6.39, 3.07, 23.92]], "largest_force_eV_per_A": 0.027}, "notes_on_the_results": {"warnings": ["In the slab of SrCuAs, the elements' potentials have shifted from the bulk's by amounts that differ by 0.29 eV, and their mean places its edges.", "Alone, the slab of SrCuAs has states deep in its gap, as a face that isn't fully reconstructed does. Its bare levels, the dipole and the work may therefore be far from a real surface's, and so may the line-up where the crystals hardly bond.", "The joined cell has next to no gap in r²SCAN, so the offsets depend on how the states there are filled.", "The joined cell has rearranged, moving an atom of Al in Al₂O₃ by 1.6 Å, and another search could end elsewhere."]}, "run_times": ["structure search with the learned potential PET-MAD and D3 (192 atoms): 443 s on 16 vCPUs (AMD EPYC).", "r²SCAN+rVV10 potentials and edges of a bulk crystal in our DFT code, 2 runs (6 to 10 atoms): 8 s each on 16 vCPUs (AMD EPYC).", "HSE06 band edges of a bulk crystal in our DFT code, 2 runs (6 to 10 atoms): 10 to 20 s each on 16 vCPUs (AMD EPYC, Intel Xeon).", "r²SCAN+rVV10 relaxation of a slab in our DFT code, 2 runs (72 to 192 atoms): 418 to 3,168 s each on 16 vCPUs (AMD EPYC).", "r²SCAN+rVV10 single point of a slab in our DFT code, 2 runs (72 to 192 atoms): 705 to 8,930 s each on 16 vCPUs (Intel Xeon).", "r²SCAN+rVV10 relaxation of a slab in our DFT code (120 atoms): 37 s on 16 vCPUs (AMD EPYC).", "r²SCAN+rVV10 single point of a slab in our DFT code (120 atoms): 65 s on 16 vCPUs (AMD EPYC)."]}